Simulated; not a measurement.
{"series": "Paramagnetic interstitials in zinc-blende InP, at the charge +2", "what_changes": "what is there (a small v is a vacancy)", "about": "These values are gathered from the members' own records, and the series may have further members that aren't given here. A pair of members is compared in the methods that have both. The methods disagree on it if two put it in opposite orders, each by more than any stated margin, and it's otherwise too close to tell if one is within that margin. Signs are counted likewise. A percentage is null where the mean size is within the margin. Agreement between methods doesn't show that they're right.", "quantities": [{"quantity": "the principal hyperfine coupling of ¹¹⁵In, for the shell and along the axis where it's largest in HSE06, in MHz", "methods_and_checks": ["These are calculated by DFT in VASP, in HSE06, a dielectric-dependent PBE0, r²SCAN and PBEsol, all at HSE06's static structure, with no spin–orbit coupling. Even in the hybrids, a small isotropic part can be off by tens of per cent or more for that reason, as each record's tests on radicals show. Each cell has one k-point. For the same spin density a coupling goes as 1/S. Against measured couplings, HSE06's median error in size was 7% for nuclei other than transition-metal guests' own, which passed our check, and 39% for those, which missed it: d³ and d⁵ ions were too small, and the d⁷ and d⁸ ions of Co, Ni and Cu too large."], "members": [{"member": "In_i, S = 1/2", "HSE06": 6933.0, "DD-PBE0": 6458.0, "r²SCAN": 6744.0, "PBEsol": 5848.0}, {"member": "P_i, S = 1/2", "note": "never the lowest charge. In PBEsol this coupling differs between the one k-point and a mesh by 17% of the larger.", "HSE06": 96.1, "DD-PBE0": 111.0, "r²SCAN": 110.0, "PBEsol": 131.0}], "agreement": {"margin": 1.0, "all methods": {"on_each_member's_sign": {"agree": 2, "disagree": 0}, "on_each_pair's_order": {"agree": 1, "disagree": 0}}, "DD-PBE0 against HSE06": {"on_each_member's_sign": {"agree": 2, "disagree": 0}, "on_each_pair's_order": {"agree": 1, "disagree": 0}, "mean_difference": -230.0, "mean_absolute_difference_as_percent_of_the_mean_size": 7.0, "mean_absolute_difference_in_changes_between_members_as_percent_of_their_mean_size": 7.2}, "r²SCAN against HSE06": {"on_each_member's_sign": {"agree": 2, "disagree": 0}, "on_each_pair's_order": {"agree": 1, "disagree": 0}, "mean_difference": -87.5, "mean_absolute_difference_as_percent_of_the_mean_size": 2.9, "mean_absolute_difference_in_changes_between_members_as_percent_of_their_mean_size": 3.0}, "PBEsol against HSE06": {"on_each_member's_sign": {"agree": 2, "disagree": 0}, "on_each_pair's_order": {"agree": 1, "disagree": 0}, "mean_difference": -525.0, "mean_absolute_difference_as_percent_of_the_mean_size": 15.9, "mean_absolute_difference_in_changes_between_members_as_percent_of_their_mean_size": 16.4}}}, {"quantity": "the principal hyperfine coupling of ³¹P, for the shell and along the axis where it's largest in HSE06, in MHz", "methods_and_checks": ["These are calculated by DFT in VASP, in HSE06, a dielectric-dependent PBE0, r²SCAN and PBEsol, all at HSE06's static structure, with no spin–orbit coupling. Even in the hybrids, a small isotropic part can be off by tens of per cent or more for that reason, as each record's tests on radicals show. Each cell has one k-point. For the same spin density a coupling goes as 1/S. Against measured couplings, HSE06's median error in size was 7% for nuclei other than transition-metal guests' own, which passed our check, and 39% for those, which missed it: d³ and d⁵ ions were too small, and the d⁷ and d⁸ ions of Co, Ni and Cu too large."], "members": [{"member": "In_i, S = 1/2", "HSE06": 188.0, "DD-PBE0": 177.0, "r²SCAN": 181.0, "PBEsol": 168.0}, {"member": "P_i, S = 1/2", "note": "never the lowest charge", "HSE06": 860.0, "DD-PBE0": 762.0, "r²SCAN": 890.0, "PBEsol": 700.0}], "agreement": {"margin": 1.0, "all methods": {"on_each_member's_sign": {"agree": 2, "disagree": 0}, "on_each_pair's_order": {"agree": 1, "disagree": 0}}, "DD-PBE0 against HSE06": {"on_each_member's_sign": {"agree": 2, "disagree": 0}, "on_each_pair's_order": {"agree": 1, "disagree": 0}, "mean_difference": -54.5, "mean_absolute_difference_as_percent_of_the_mean_size": 10.4, "mean_absolute_difference_in_changes_between_members_as_percent_of_their_mean_size": 12.9}, "r²SCAN against HSE06": {"on_each_member's_sign": {"agree": 2, "disagree": 0}, "on_each_pair's_order": {"agree": 1, "disagree": 0}, "mean_difference": 11.5, "mean_absolute_difference_as_percent_of_the_mean_size": 3.5, "mean_absolute_difference_in_changes_between_members_as_percent_of_their_mean_size": 5.5}, "PBEsol against HSE06": {"on_each_member's_sign": {"agree": 2, "disagree": 0}, "on_each_pair's_order": {"agree": 1, "disagree": 0}, "mean_difference": -90.0, "mean_absolute_difference_as_percent_of_the_mean_size": 17.2, "mean_absolute_difference_in_changes_between_members_as_percent_of_their_mean_size": 20.8}}}]}